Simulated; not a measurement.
{"formula": "Ti3Mn8In", "space_group": "Cm", "property": "magnetic ground state among collinear orders", "method": {"name": "r²SCAN", "program": "dft", "known_error": "On metals of V to Ni other than oxides and halides in our tests, it told rightly whether a magnet has a net moment or is an antiferromagnet in 82 of 96, made strong magnets' net moments 14% too large on average, and gave moments to 13 of 22 that have no magnetic order. Its competing phases and elements may have used any of our builds. Put on one zero, their energies agreed within 0.13 meV per atom in nine of ten, but about one magnetic run in fifty ended in another state."}, "notes": ["The moments are spins alone, and a site's is that within a sphere whose radius is about 0.4 of its atom's shortest bond.", "A label such as Ti2 counts that element's sites, in the structure's order.", "Plain r²SCAN's moments in the antiferromagnetic metals that we tested were about right where the measured ones are large, but 1 to 2 μB too high where those are about 2 μB or less. Plain r²SCAN also gives moments, small or large, to many metals that have no magnetic order.", "r²SCAN's large moments on Mn made several metals' volumes over 5% too large in our tests."], "caution": "Some of these results are doubtful; see the notes after them.", "structure": {"cell": {"a": 8.652, "b": 5.134, "c": 8.02, "beta": 90.49}, "sites": [["Ti", "2a", 0, 0, 0], ["Ti", "2a", 0.0032, 0, 0.6542], ["Ti", "2a", 0.3122, 0, 0.1437], ["Mn", "2a", 0.4848, 0, 0.8311], ["Mn", "2a", 0.655, 0, 0.0742], ["Mn", "2a", 0.6629, 0, 0.578], ["Mn", "2a", 0.8368, 0, 0.3166], ["Mn", "4b", 0.0755, 0.2449, 0.32], ["Mn", "4b", 0.2454, 0.2469, 0.8355], ["In", "2a", 0.3264, 0, 0.5141]], "relaxed_in": "r²SCAN", "starting_structure": "a guess, made by putting other elements into a structure that a learned potential had relaxed, and scaling its cell"}, "values": {"magnetic_order": "antiferromagnetic", "kind_of_order_is_decided_in_this_method": true, "net_moment_μB_per_formula_unit": 0.0, "site_moments_μB": {"Ti2": [0.76, -0.76], "Ti1": [0.38, -0.38], "Ti3": [0.77, -0.77], "Mn2": [2.78, -2.78], "Mn3": [3.26, -3.26], "Mn6": [2.98, -2.98], "Mn1": [3.04, -3.04], "Mn5": [3.11, -3.11], "Mn4": [3.21, -3.21]}, "list_of_orders": [{"order": "the ground state's order (spins opposed in 5/6 of the Mn–Mn pairs at 2.46 Å, all at 2.54 Å and 2/3 of the Mn–Ti pairs at 2.86 Å)", "energy_meV_per_magnetic_atom": -217}, {"order": "spins opposed in 5/6 of the Mn–Mn pairs at 2.46 Å, none at 2.54 Å and 2/3 of the Mn–Ti pairs at 2.86 Å (0.2 to 0.7 μB on Ti)", "energy_meV_per_magnetic_atom": -184}, {"order": "spins opposed in half of the Mn–Mn pairs at 2.46 Å, all at 2.54 Å and all of the Mn–Ti pairs at 2.86 Å (1.0 μB on Ti)", "energy_meV_per_magnetic_atom": -157}, {"order": "Mn opposed to Ti (spins opposed in none of the Mn–Mn pairs at 2.46 Å, none at 2.54 Å and all of the Mn–Ti pairs at 2.86 Å) (1.3 μB on Ti)", "energy_meV_per_magnetic_atom": 0}]}, "ground_state": {"method": "r²SCAN", "program": "dft", "energy_above_hull_meV_per_atom": 6}, "notes_on_the_results": {"notes": ["By their coarse meshes of k-points, the list's energies can be several meV off.", "The crystal's relaxation began in space group P3m1 with 12 atoms in the primitive cell, and didn't keep that symmetry.", "Spins are opposed in all of the Mn4–Mn5 pairs at 2.42 Å and in all of the Mn1–Mn6 pairs at 2.43 Å.", "This is the lowest state found from 72 collinear starts. The list's distances and energies, per Mn, are from rougher runs with fewer k-points, on one structure from earlier in the search, far from the final one. With the two compared states relaxed and with the full k-points, this state lies 224 meV per Mn below the state whose large Mn spins are parallel. The list leaves out further states, from −97 up.", "In the relaxed state with parallel spins, an ion's moment is under half of its size here, so that difference isn't a coupling of the spins."]}}